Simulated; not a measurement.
{"formula": "La3HfP5", "space_group": "P6_3/mcm", "property": "plasma frequency and Fermi velocity", "method": {"name": "r²SCAN", "program": "The DFT code and BoltzTraP2 26.3.1", "known_error": "In our tests on 28 metals, its plasma frequencies missed the measured ones by 13% in the median and were mostly too high, most of all in the magnets Fe and FeSn, at 1.7 and 2.6 times the measured."}, "notes": ["BoltzTraP2 interpolated the bands from 768 irreducible k-points. The sums over the Fermi surface are at 300 K, without spin–orbit coupling. The plasma frequency is Drude's, unscreened. All electrons are taken to have one mean free path λ, which isn't calculated. Correlations that make electrons heavier are left out."], "values": {"plasma_frequency_eV": 3.4, "rms_fermi_velocity_1e5_m_per_s": 6.58, "resistivity_times_mean_free_path_1e-16_ohm_m2": 30.9, "lowest_plasma_frequency_eV": 1.99, "highest_plasma_frequency_eV": 5.17, "resistivity_times_mean_free_path_along_best_axis_1e-16_ohm_m2": 16.0, "resistivity_times_mean_free_path_along_worst_axis_1e-16_ohm_m2": 57.9}, "structure": {"cell": {"a": 8.808, "c": 5.986}, "sites": [["La", "6g", 0.3842, 0, 0.25], ["Hf", "2b", 0, 0, 0], ["P", "4d", "1/3", "2/3", 0], ["P", "6g", 0.754, 0, 0.25]], "relaxed_in": "r²SCAN", "starting_structure": "a guess, made by putting other elements into another crystal's structure, and relaxing or resizing it with learned potentials"}, "ground_state": {"method": "r²SCAN", "program": "dft", "energy_above_hull_meV_per_atom": 95, "magnetic_order": "none"}, "notes_on_the_results": {"notes": ["The plasma frequency is 1.99 eV in the ab plane and 5.17 along c, with a root mean square of 3.40. On their own k-mesh, these sums have 0.23 states per eV and atom at the Fermi level.", "The resistivity times λ is 57.9 × 10⁻¹⁶ Ω m² in the ab plane and 16.0 along c, with a harmonic mean of 30.9."]}, "run_times": {"this_property": ["r²SCAN single point with band energies, 9 runs (18 atoms, 175 k-points): from 12 s (bands at 30 k-points) to 62 s (bands at 768 k-points) on 16 vCPUs (AMD EPYC), summing to 5.0 min.", "BoltzTraP2, band interpolation and Boltzmann transport, 5 runs (18 atoms, 5 bands): from 4 s (30 irreducible k-points) to 10 s (768 irreducible k-points) on 4 vCPUs (AMD EPYC), summing to 31 s.", "Together these used 82 vCPU-minutes."]}}